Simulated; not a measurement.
{"formula": "GdPaRh2", "space_group": "P2_1/m", "property": "magnetic ground state among collinear orders", "method": {"name": "r²SCAN", "program": "dft", "known_error": "On compounds whose moments are Gd's in our tests, it told rightly whether a magnet has a net moment or is an antiferromagnet in 74 of 88, and gave a net moment to 14 of the 68 antiferromagnets. Its competing phases and elements may have used any of our builds. Put on one zero, their energies agreed within 0.13 meV per atom in nine of ten, but about one magnetic run in fifty ended in another state."}, "notes": ["The moments are spins alone, and a site's is that within a sphere whose radius is about 0.4 of its atom's shortest bond.", "A label such as Rh2 counts that element's sites, in the structure's order.", "The values with spin–orbit coupling rest on a further run, with no atom moved and the spins started along c. All the others leave it out.", "Few compounds of Pa have been made, so a missing competing phase is likelier than usual.", "DFT can miss strong correlation in the 5f bands of protactinium, so the real states at the Fermi level may be quite different.", "r²SCAN can choose the wrong magnetic order in a metal."], "caution": "Some of these results are doubtful; see the notes after them.", "values": {"magnetic_order": "antiferromagnetic", "kind_of_order_is_decided_in_this_method": false, "net_moment_μB_per_formula_unit": 0.0, "site_moments_μB": {"Gd": [7.08, -7.08], "Pa": [0.03, -0.03], "Rh2": [0.03, -0.03]}, "with_spin_orbit": {"sizes_of_spin_moments_μB": {"Gd": 7.06}}, "without_it_on_the_same_k_points": {"sizes_of_spin_moments_μB": {"Gd": 7.08}}, "list_of_orders": [{"order": "the ground state's order (spins opposed in all of the Gd–Gd pairs at 3.68 Å, all at 3.75 Å and all at 6.64 Å)", "energy_meV_per_magnetic_atom": -3.6}, {"order": "spins opposed in none of the Gd–Gd pairs at 3.68 Å, none at 3.75 Å and all at 6.64 Å", "energy_meV_per_magnetic_atom": -3.0}, {"order": "spins opposed in none of the Gd–Gd pairs at 3.68 Å, all at 3.75 Å and all at 6.64 Å", "energy_meV_per_magnetic_atom": -2.8}, {"order": "spins opposed in half of the Gd–Gd pairs at 3.68 Å, half at 3.75 Å and half at 6.64 Å", "energy_meV_per_magnetic_atom": -2.2}, {"order": "parallel spins", "energy_meV_per_magnetic_atom": 0}]}, "structure": {"cell": {"a": 6.002, "b": 3.973, "c": 7.653, "beta": 108.85}, "sites": [["Gd", "2e", 0.2269, 0.25, 0.4355], ["Pa", "2e", 0.2197, 0.25, 0.9285], ["Rh", "2e", 0.6811, 0.25, 0.2642], ["Rh", "2e", 0.7059, 0.25, 0.8259]], "relaxed_in": "r²SCAN", "starting_structure": "a guess, made by putting other elements into another crystal's structure, and relaxing or resizing it with learned potentials"}, "ground_state": {"method": "r²SCAN", "program": "dft", "energy_above_hull_meV_per_atom": 0}, "notes_on_the_results": {"notes": ["By their coarse meshes of k-points, the list's energies can be several meV off.", "The magnetic order is undecided, since the lowest states are too close to rank with confidence. One of them has a net moment of 7.3 μB per formula unit, and the values are for another. Spins are opposed in all of the Gd–Gd pairs at 3.68 Å and in all at 3.75 Å. The spins form alternating (100) layers, 2.6 to 3.1 Å apart.", "This is the lowest state found from ten collinear starts. The list's distances and energies, per Gd, are from rougher runs with fewer k-points, on the structure relaxed from parallel spins. With the full k-points, and relaxed only where that promised a gain, this state lies 2.0 meV per Gd below parallel spins. Relaxing this order promised next to no gain, so its structure is the one to which the parallel start relaxed. The list leaves out further states, from −0.5 up."]}}